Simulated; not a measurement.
{"property": "migration barrier, by several methods", "host": "BeO", "host_structure": "wurtzite", "defect": "vacancy of O", "charge": 2, "unpaired_electrons": 0, "definition": "One hop of an atom of O into the fully charged vacancy, over the second shortest distance between two sites of that element (in r²SCAN's perfect crystal, 2.69 Å), counted from the lower of its two ends. It had one elastic band, and no other path or form was sought, so it needn't be the barrier to long-range diffusion. That charge needn't be the stable one. This hop runs at 90° to the c axis, which lies along z.", "in_every_method": "The structures are r²SCAN's, in fixed supercells on the host's r²SCAN lattice, and the other methods' values are at those. A method shares the doubts of those that it builds on. There is no zero-point, thermal or spin–orbit term, and the two functionals have no added dispersion term. The supercells have no spin polarisation. A charged cell has a uniform background, and no correction, which would nearly cancel in a barrier.", "check_against_measurements": "The measured barriers were in cubic halides, LiH, MgO and SrTiO₃, and all but one were under 1 eV, so they say little of other oxides, nitrides or higher charges, whose errors may be several times as large.", "methods": [{"method": "r²SCAN", "program": "dft", "how": "Plane-wave PAW DFT at 520 eV, in 432 sites. The structures were relaxed with Γ alone, and the value is from single points with one mean-value k-point.", "known_error": "It missed 18 measured barriers of vacancies in simple salts and oxides by 0.10 eV on average (at worst 0.34 too low).", "barrier_eV": 2.49, "energies_of_the_band's_images_as_relaxed_eV": [0.0, 0.55, 1.83, 2.49, 1.8, 0.56, 0.0]}, {"method": "HSE06", "program": "dft", "how": "r²SCAN's value, plus the change from r²SCAN to HSE06 in self-consistent single points, in 144 sites at 520 eV with 2×2×2 k-points.", "known_error": "It missed 18 measured barriers of vacancies in simple salts and oxides by 0.12 eV on average (at worst 0.38 too low).", "barrier_eV": 2.49}, {"method": "RPA+ on r²SCAN's orbitals", "program": "dft", "how": "r²SCAN's value, plus the change from r²SCAN to exact exchange with random-phase correlation and a local short-range correction, evaluated once on r²SCAN's orbitals. That is for the whole cell of 144 sites at 500 eV, without the cores' correlation, at the one k-point (½, ½, 0).", "known_error": "It missed 18 measured barriers of vacancies in simple salts and oxides by 0.09 eV on average (at worst 0.33 too low). Another k-point moved its change by up to 0.24 eV in a test with a small gap, and by 0.03 or less in four others.", "barrier_eV": 2.5, "each_run_with_its_scf": ["18.1 minutes on 32 vCPUs, with 25 GiB", "15.8 minutes on 32 vCPUs, with 25 GiB"]}, {"method": "RPA+ on HSE06's orbitals", "program": "dft", "how": "HSE06's value, plus the change from HSE06 to exact exchange with random-phase correlation and a local short-range correction, evaluated once on HSE06's orbitals. That is for the whole cell of 144 sites at 500 eV, without the cores' correlation, at the one k-point (½, ½, 0).", "known_error": "It missed 18 measured barriers of vacancies in simple salts and oxides by 0.09 eV on average (at worst 0.34 too low). Other k-points moved its change by up to 0.05 eV in five hops in Si and Ge.", "barrier_eV": 2.52, "each_run_with_its_scf": ["20.6 minutes on 32 vCPUs, with 31 GiB", "19.2 minutes on 32 vCPUs, with 31 GiB"]}, {"method": "CCSD(T) embedded in RPA+", "program": "dft", "how": "The value in RPA+ on HSE06's orbitals, plus the change when coupled cluster with singles, doubles and perturbative triples replaces it for 32 electrons on and around 4 O and 6 Be, in the same cell and at the same k-point. It keeps about 8 to 11 virtual natural orbitals for each occupied one, with an MP2 correction for more. The rest of the crystal stays in RPA+.", "known_error": "It missed 18 measured barriers of vacancies in simple salts and oxides by 0.09 eV on average (at worst 0.34 too low). A larger region or more virtual orbitals moved it by up to 0.03 eV in five simple closed-shell hops.", "barrier_eV": 2.51, "each_run_with_its_scf_and_rpa": ["25.9 minutes on 32 vCPUs, with 31 GiB", "34.5 minutes on 32 vCPUs, with 31 GiB"]}], "warnings_in_those_runs": {"correlation_precision": "With these settings, the correlated method runs partly below double precision."}, "structures": {"about": "r²SCAN's places in the smaller cell, in Å, of the atoms near the change, at the minimum and then at the saddle, where like atoms are paired by nearness. A star marks CCSD(T)'s region.", "unit_cell_ang": [[2.69, 0.0, 0.0], [-1.345, 2.33, 0.0], [0.0, 0.0, 4.37]], "supercell_ang": [[0.0, 9.319, 0.0], [-8.071, -4.66, 0.0], [0.0, 0.0, 13.109]], "atoms": ["O* 0.00 0.00 0.00 → -1.34 0.36 0.01", "Be* -1.01 -0.96 0.67 → -1.34 -0.94 0.72", "Be* 0.01 1.56 0.55 → -0.21 1.64 0.53", "Be* 0.01 0.01 -1.67 → -0.05 0.03 -1.98", "Be* 1.40 -0.78 0.54 → 1.69 -0.98 0.68", "Be* -2.68 1.94 0.67 → -2.47 1.64 0.53", "O* -1.35 2.33 0.00 → -1.34 2.61 -0.03", "Be* -2.68 0.01 -2.26 → -2.62 0.03 -1.98", "O* -1.34 -0.77 2.17 → -1.34 -0.84 2.26", "O* -1.33 -0.77 -2.20 → -1.34 -0.81 -2.29", "Be -1.33 2.34 -1.67 → -1.34 2.41 -1.67", "O -1.34 -2.32 0.00 → -1.34 -2.31 0.01", "O 1.35 -0.77 2.18 → 1.35 -0.78 2.17", "O 1.35 -0.77 -2.18 → 1.31 -0.74 -2.15", "O 0.00 1.56 -2.18 → -0.01 1.58 -2.21", "O 0.01 1.56 2.19 → -0.02 1.54 2.16", "O 1.34 2.33 0.00 → 1.28 2.25 0.00", "O 1.36 -2.33 0.00 → 1.38 -2.33 0.01", "O 2.70 0.01 -0.01 → 2.71 -0.03 0.00", "Be 0.03 0.02 2.75 → 0.00 0.01 2.75", "O -2.68 1.56 2.17 → -2.66 1.54 2.16", "O -2.68 1.56 -2.20 → -2.66 1.58 -2.21", "Be -2.68 0.01 2.72 → -2.68 0.01 2.75", "Be 2.66 1.52 0.54 → 2.63 1.50 0.55", "Be 1.35 -2.32 -1.67 → 1.35 -2.32 -1.67", "Be -1.34 -2.33 -1.67 → -1.34 -2.33 -1.68", "Be 1.35 2.34 -1.67 → 1.34 2.33 -1.66", "Be 2.70 0.01 -1.68 → 2.70 0.01 -1.67", "Be 0.04 -3.14 0.54 → 0.03 -3.10 0.56", "O -4.02 2.33 0.00 → -3.95 2.26 0.00"]}, "run_times": ["r²SCAN relaxation of the crystal, in the DFT code (4 atoms): 8 s on 16 vCPUs (AMD EPYC).", "r²SCAN relaxation, in the DFT code, 4 runs (143 to 431 atoms): 24 to 67 s each on 16 vCPUs (AMD EPYC).", "r²SCAN elastic band, in the DFT code, 2 runs (143 to 431 atoms): 57 to 150 s each on 32 vCPUs (AMD EPYC).", "r²SCAN single point, in the DFT code, 4 runs (143 to 431 atoms): 20 to 45 s each on 16 vCPUs (AMD EPYC).", "HSE06 single point, in the DFT code, 2 runs (143 atoms): 80 to 84 s each on 16 vCPUs (AMD EPYC).", "RPA+ single point on r²SCAN's orbitals, in the DFT code, 2 runs (143 atoms): 950 to 1,089 s each on 32 vCPUs (AMD EPYC).", "RPA+ single point on HSE06's orbitals, in the DFT code, 2 runs (143 atoms): 1,152 to 1,237 s each on 32 vCPUs (AMD EPYC).", "CCSD(T) within RPA+ single point on HSE06's orbitals, in the DFT code, 2 runs (143 atoms): 1,556 to 2,074 s each on 32 vCPUs (AMD EPYC)."]}